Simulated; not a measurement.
{"formula": "BaP2", "space_group": "Pc", "property": "effective masses", "method": {"name": "r²SCAN+rVV10 without spin–orbit coupling or phonons, as the bare bands' conductivity masses, averaged over each edge's carriers at 300 K", "program": "The DFT code and BoltzTraP2 26.3.1", "known_error": "In our tests against HSE06 with spin–orbit coupling, r²SCAN's mean masses were 8% off for the electrons of 12 semiconductors and 13% off for the holes of nine, which were mostly too light."}, "notes": ["A carrier's mass is the harmonic mean over directions.", "The distance to the next band is the least at one k-point, among the states within 0.1 eV of the edge."], "caution": "The crystal's structure or ground state is in some doubt; see the notes after the results.", "values": {"electron_mass_mₑ": 0.55, "electron_masses_by_direction_mₑ": {"along c": 0.36, "along b": 0.57, "normal to the bc plane": 1.1}, "electron_density_of_states_mass_mₑ": 0.59, "effective_density_of_conduction_states_at_300_K_per_cm3": 1.1e+19, "conduction_bottom_at": "Γ", "distance_to_the_next_conduction_band_eV": 0.33, "hole_mass_mₑ": 0.96, "hole_masses_by_direction_mₑ": {"at 12° from [101]": 0.77, "along b": 1.0, "along [10−1]": 1.2}, "hole_density_of_states_mass_mₑ": 1.1, "effective_density_of_valence_states_at_300_K_per_cm3": 2.8e+19, "valence_top_at": "Γ", "distance_to_the_next_valence_band_eV": 0.04}, "structure": {"cell": {"a": 6.425, "b": 12.165, "c": 7.712, "beta": 127.36}, "sites": [["Ba", "2a", 0, 0.0887, 0], ["Ba", "2a", 0.2734, 0.2521, 0.6042], ["Ba", "2a", 0.5463, 0.4106, 0.2132], ["P", "2a", 0.0966, 0.4581, 0.2756], ["P", "2a", 0.4494, 0.047, 0.9341], ["P", "2a", 0.5906, 0.1221, 0.4574], ["P", "2a", 0.7056, 0.1424, 0.236], ["P", "2a", 0.8416, 0.3578, -0.0189], ["P", "2a", 0.951, 0.3743, 0.7549]], "relaxed_in": "r²SCAN+rVV10", "starting_structure": "a guess, made by putting other elements into another crystal's structure, and relaxing or resizing it with learned potentials"}, "ground_state": {"method": "r²SCAN+rVV10", "program": "dft", "energy_above_hull_meV_per_atom": 0, "magnetic_order": "none"}, "notes_on_the_results": {"notes": ["The remaining notes are on the crystal's structure and ground state.", "The crystal's relaxation moved far from the starting structure.", "The crystal's structure is within 0.1 Å of space group P2_1/c.", "At its size, the gap in r²SCAN+rVV10 is typically 20 to 40% too narrow, by our tests, and can be under half the real one."]}, "run_times": {"this_property": ["r²SCAN+rVV10 single point with band energies, 5 runs (18 atoms, 48 k-points): from 21 s (bands at 44 k-points) to 55 s (bands at 259 k-points) on 16 vCPUs (AMD EPYC), summing to 3.8 min.", "BoltzTraP2, band interpolation and Boltzmann transport (18 atoms, 7 bands, 520 irreducible k-points): 3 s on 4 vCPUs (AMD EPYC).", "Together these used 60 vCPU-minutes."]}}